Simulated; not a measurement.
{"formula": "CrNb2Se6", "space_group": "P-1", "property": "altermagnetism and spin splitting", "method": {"name": "r²SCAN+rVV10", "program": "dft", "known_error": "Its classing of a given order agreed with a second analysis for all 137 antiferromagnets in our tests, so it is as sure as the calculated order and structure."}, "notes": ["In the calculated order, spins are opposed in all of the Cr–Cr pairs at 3.49 Å and in none at 3.56 Å. The real crystal's pattern can be another.", "The remaining notes are on the crystal's structure and ground state.", "Without a U, r²SCAN+rVV10 can turn an insulating sulfide or selenide with moments into a metal, as r²SCAN did GaV₄S₈ in our tests, though most such metals had no gap in HSE06 either.", "r²SCAN+rVV10 can give a metal moments that are too large, or that the real one lacks, and can choose the wrong order."], "caution": "The crystal's structure or ground state is in some doubt; see the notes after the results.", "values": {"is_altermagnet": false, "largest_spin_moment_within_a_sphere_μB": 2.69}, "structure": {"cell": {"a": 7.051, "b": 7.553, "c": 8.291, "alpha": 108.38, "beta": 101.98, "gamma": 90.23}, "sites": [["Cr", "2i", 0.2467, 0.4962, 0.4964], ["Nb", "2i", 0.0784, 0.8085, 0.8063], ["Nb", "2i", 0.4116, 0.1461, 0.1579], ["Se", "2i", 0.0009, 0.7464, 0.4907], ["Se", "2i", 0.1615, 0.9147, 0.1637], ["Se", "2i", 0.1688, 0.4173, 0.1686], ["Se", "2i", 0.3299, 0.0897, 0.8285], ["Se", "2i", 0.3346, 0.5788, 0.8237], ["Se", "2i", 0.4982, 0.7308, 0.4987]], "relaxed_in": "r²SCAN+rVV10", "starting_structure": "a guess, made by putting other elements into a known structure and scaling its cell"}, "ground_state": {"method": "r²SCAN+rVV10", "program": "dft", "energy_above_hull_meV_per_atom": 39, "magnetic_order": "antiferromagnetic"}, "notes_on_the_results": {"notes": ["It isn't an altermagnet, since a translation takes one spin's atoms to the other's, which makes the two spins' bands the same at every k-point. None of the orders that were searched is one.", "The remaining notes are on the crystal's structure and ground state.", "The crystal's relaxation began in space group C2/m with 9 atoms in the primitive cell, and didn't keep that symmetry.", "Against the structure on which the magnetic orders were first compared, the lowest one's relaxation strains the crystal by up to 1.0% and shifts atoms by up to 0.23 Å."]}}